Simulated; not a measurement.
{"material": "P6/mmm ScB₂(10-11) on R-3m RbDyO₂(0001)", "family": "metals on semiconductors and insulators", "design": {"substrate": "RbDyO2", "film": "ScB2", "fit": 1}, "method": "One abrupt interface between two stoichiometric slabs in vacuum, at 0 K, with the film strained to the substrate. Indices are on the axes of each space group's standard setting. Each crystal was relaxed beforehand in r²SCAN+rVV10 in VASP. The learned potential PET-MAD ranked its faces and endings, and with D3 chose the arrangement, and but for magnetic metals and some other magnets set the film's thinning and inner displacements and each slab's far face, which DFT holds as they are. r²SCAN+rVV10 in our DFT code (PAW, 480 eV, dipole correction) relaxed up to 6 Å on each side of the interface, and the same atoms of each slab alone, for up to three pairs of endings. The values are those of the pair with the highest work of separation less the cost of its two cuts, which is the potential's less what the bare slabs gain in DFT. Band edges are those of the unstrained bulk crystals in HSE06, plus any spin–orbit shift from r²SCAN in VASP, lined up by the atoms' potentials in each slab's middle, and followed to the interface along any field there.", "check_against_measurements": {"summary": "The barriers were compared with published measurements on 249 pairs, whatever face was measured and with a pair's two barriers related by its measured gap, and were 0.45 eV off for electrons and 0.53 for holes (root mean square), with the largest misses on wide gaps. Their differences between two substrates under one metal beat predicting none, though for electrons only narrowly without the gaps of over 5 eV, but those between two metals on one substrate didn't: they were 0.44 eV off against 0.38, though 70% of those measured at 0.2 eV or more had the right sign. The works were compared with those of 62 pairs, mostly from liquid drops on ceramics or glass and then raised by 28% (the median by which the solid metals' calculated surface energies exceed their liquids' measured surface tensions), and were 0.76 J/m² too high on average, most of all on nitrides, SiC and diamond, and their differences were worse than predicting none (1.04 against 0.54 J/m²). The dipole is unchecked. Where two metals' barriers were calculated to differ by 0.65 eV or more, the measured difference was typically a third of that, so a ranking of metals is the calculation's, and may not hold in real contacts. The 25 electron barriers that were calculated at 0.6 eV or less, with 1.5 eV or more for holes, were 0.5 eV too low on average. About a fifth of the library was added after this comparison: most of its magnets, ordered alloys and semimetals, every crystal of over 24 atoms, and those with Pr, Nd or a noble gas. Eleven electron barriers with those metals, seven of them Cr's, were then 0.77 eV off, or 0.43 without Cr on BN, which was 2.2 eV too low. Three more were stopped unfinished.", "properties": {"electron barrier": {"bar": "missed, with an error in a change of substrate of 0.63 eV, against a bar of 0.40 and 1.31 for predicting no change", "least_change_taken_as_resolved": "0.65 eV"}, "hole barrier": {"bar": "missed, with an error in a change of substrate of 0.80 eV, against a bar of 0.40 and 1.71 for predicting no change", "least_change_taken_as_resolved": "0.8 eV"}}, "failed": {"a barrier's change between two metals on one substrate": "an error of 0.44 eV, against a bar of 0.40 and 0.38 for predicting no change", "work of separation": "an error in a change of 1.04 J/m², against a bar of 0.45 and 0.54 for predicting no change"}}, "known_limit": "Against measurements of liquid metals on crystals with a gap, this method's works of separation did worse than predicting no change. They are those of ideal, clean faces, and can be many times the measured ones, above all on diamond, SiC and nitrides. Where our DFT code holds a lanthanide's 4f shell in the core, it uses pslibrary's PAW files with an added f projector. That projector was set by agreement with VASP, so a repeat in VASP isn't wholly independent.", "warnings": ["The 4f electrons of Dy are held in the core, as for a trivalent atom, by pslibrary's PAW files with an added f projector that was set by agreement with VASP.", "Nothing tests how far the two crystals would react in time, or whether this interface could be grown. Other faces, endings or oxygen contents can give very different values."], "caution": "Some of these results are doubtful; see the notes after them.", "substrate": {"formula": "RbDyO2", "space_group": "R-3m", "lattice_lengths_A": [3.466, 3.466, 19.428], "face": "(0001)", "cells_in_the_ending": 2, "outer_planes_before_relaxing": "Rb, O₂ at 2.1 Å", "on_the_relaxed_bare_face": "each element's outermost atom lies at a depth of 0.0 Å for Rb, 1.8 Å for O and 2.9 Å for Dy", "hse06_gap_eV": 5.04, "r2scan_rvv10_gap_without_spin_orbit_coupling_eV": 4.04, "spin_orbit_coupling_included": true, "bare_ionisation_energy_eV": 2.27, "bare_electron_affinity_eV": -2.76}, "film": {"formula": "ScB2", "space_group": "P6/mmm", "lattice_lengths_A": [3.143, 3.143, 3.53], "face": "(10-11)", "cells_in_the_ending": 1, "outer_planes_before_relaxing": "B, Sc at 0.4 Å, B at 0.7 Å, B at 2.2 Å", "on_the_relaxed_bare_face": "each element's outermost atom lies at a depth of 0.0 Å for B and 0.1 Å for Sc", "note": "The lattice lengths are the unstrained crystal's, and the bare levels the strained film's.", "bare_work_function_eV": 3.87}, "fit": "6 cells of ScB₂(10-11) on 8 of RbDyO₂(0001), with [11-2-3] along [1-540], in 83.3 Å² and 204 atoms; the film is strained by +2.4% and −3.3% in the plane and +0.3% along its normal", "values": {"electron_barrier_eV": 4.31, "hole_barrier_eV": 0.72, "work_of_separation_J_per_m2": 0.32, "shortest_distance_across_A": 3.5, "interface_dipole_eV": 2.32}, "standard_errors": {}, "definitions": {"electron_barrier_eV": "The substrate's conduction edge less the Fermi level.", "hole_barrier_eV": "The Fermi level less the substrate's valence edge.", "work_of_separation_J_per_m2": "The energy to part the interface into two relaxed slabs, with the film still strained.", "shortest_distance_across_A": "The shortest distance between an atom of the substrate and one of the film.", "interface_dipole_eV": "How far joining raises the film's levels against the substrate's, from where a common vacuum level puts them."}, "search": ["the learned potential PET-MAD, with D3's dispersion, relaxed 32 placings, and has a work of separation of 0.56 J/m² for this one", "RbDyO₂(0001) is made neutral by a partly filled outer plane, and ends, before relaxing and in 2 cells of its face, in Rb, O₂ at 2.1 Å", "ScB₂ ends, before relaxing and in one cell of its face, in B, Sc at 0.4 Å, B at 0.7 Å, B at 2.2 Å", "the potential has no spin, and was given Y in place of Dy"], "other_endings": [], "bonding": "shortest distance across 3.50 Å (Sc–Rb, the film's atom first); contacts within 1.17 times their covalent radii and 0.7 Å of both atoms' shortest: Sc–Rb 4.8 per nm² at 3.50–3.97 Å, B–Rb 1.2 per nm² at 3.54 Å", "structure": {"cell_A": [[-8.666, 3.002, 0.0], [-1.733, -9.006, 0.0], [0.0, 0.0, 48.0]], "symbols": "Rb O O Dy Dy O O Rb Rb O O Dy Dy O O Rb Rb O O Dy Dy O O Rb Rb O O Dy Dy O O Rb Rb O O Dy Dy O O Rb Rb O O Dy Dy O O Rb Rb O O Dy Dy O O Rb Rb O O Dy Dy O O Rb Rb O O Dy Dy O O Rb Rb O O Dy Dy O O Rb Rb O O Dy Dy O O Rb Rb O O Dy Dy O O Rb B Sc B B Sc B B Sc B B Sc B B Sc B B Sc B B Sc B B Sc B B Sc B B Sc B B Sc B B Sc B B Sc B B Sc B B Sc B B Sc B B Sc B B Sc B B Sc B B Sc B B Sc B B Sc B B Sc B B Sc B B Sc B B Sc B B Sc B B Sc B B Sc B B Sc B B Sc B B Sc B B Sc B B Sc B B Sc B B Sc B", "substrate_atoms": 96, "positions_from_the_learned_potential_A": [[-7.06, -6.08, 7.33], [-6.89, 2.03, 9.27], [-5.27, -7.04, 9.16], [-5.19, -5.0, 10.26], [-8.68, -5.01, 10.41], [-6.91, -5.99, 11.53], [-5.24, -3.02, 11.47], [-5.2, -7.0, 13.57], [-6.93, 2.0, 13.57], [-5.2, 1.0, 15.67], [-5.2, -5.0, 15.67], [-8.67, 3.0, 16.81], [-6.93, -6.0, 16.81], [-6.93, -4.0, 17.96], [-6.93, 2.0, 17.96], [-5.2, -5.0, 20.05], [-5.2, 1.0, 20.05], [-6.96, -6.02, 22.03], [-3.44, -5.99, 22.08], [-6.95, 1.99, 23.33], [-6.92, -4.0, 23.2], [-5.25, -5.03, 24.3], [-8.62, -4.97, 24.38], [-6.88, -5.93, 26.32], [-3.6, -0.08, 7.33], [-5.16, -0.97, 9.27], [-1.8, -1.04, 9.16], [-3.46, -8.0, 10.26], [-5.22, 0.99, 10.41], [-3.45, 0.02, 11.53], [-3.51, -6.02, 11.47], [-1.73, -1.0, 13.57], [-5.2, -1.0, 13.57], [-3.47, -2.0, 15.67], [-3.47, -8.01, 15.67], [-6.93, -0.0, 16.81], [-3.47, -0.0, 16.81], [-5.2, -7.0, 17.96], [-5.2, -1.0, 17.96], [-3.47, -8.01, 20.05], [-3.47, -2.0, 20.05], [-3.5, -0.02, 22.04], [-10.37, -5.99, 22.07], [-5.22, -1.01, 23.35], [-5.19, -7.0, 23.21], [-3.51, -8.03, 24.29], [-5.15, 1.03, 24.4], [-3.36, 0.07, 26.35], [-8.8, -3.08, 7.33], [-1.69, -6.98, 9.27], [-7.0, -4.04, 9.16], [-6.93, -2.0, 10.26], [-1.75, -5.01, 10.41], [-8.65, -2.99, 11.53], [-6.97, -0.02, 11.47], [-6.93, -4.0, 13.57], [-1.73, -7.0, 13.57], [-8.67, -5.0, 15.67], [-6.93, -2.0, 15.67], [-3.47, -6.0, 16.81], [-8.67, -3.0, 16.81], [-8.67, -1.0, 17.96], [-1.73, -7.0, 17.96], [-6.93, -2.0, 20.05], [-8.67, -5.0, 20.05], [-8.69, -3.02, 22.02], [-5.17, -2.98, 22.09], [-1.75, -7.02, 23.31], [-8.66, -1.0, 23.19], [-6.99, -2.03, 24.3], [-1.67, -4.97, 24.39], [-8.63, -2.98, 26.28], [-1.86, -3.08, 7.33], [-3.43, -3.98, 9.27], [-8.73, -1.04, 9.16], [-8.66, 1.01, 10.26], [-3.48, -2.01, 10.41], [-1.71, -2.99, 11.53], [-0.04, -0.02, 11.47], [-8.67, -1.0, 13.57], [-3.47, -4.0, 13.57], [-1.73, -5.0, 15.67], [-8.67, 1.0, 15.67], [-5.2, -3.0, 16.81], [-1.73, -3.0, 16.81], [-1.73, -1.0, 17.96], [-3.47, -4.0, 17.96], [-8.67, 1.0, 20.05], [-1.73, -5.0, 20.05], [-1.76, -3.02, 22.03], [-6.9, 0.01, 22.08], [-3.48, -4.01, 23.34], [-1.73, -1.0, 23.21], [-8.71, 0.97, 24.29], [-3.41, -1.97, 24.4], [-1.54, -2.95, 26.32], [-6.08, -3.33, 40.67], [-3.66, -3.24, 40.59], [-5.51, -1.72, 40.19], [-6.38, -0.99, 38.74], [-5.93, -3.46, 38.31], [-3.46, -3.41, 38.03], [-4.27, -2.74, 36.57], [-6.15, -1.19, 36.22], [-5.7, -3.65, 35.86], [-6.52, -2.97, 34.42], [-4.05, -2.93, 34.06], [-5.92, -1.37, 33.7], [-4.42, -4.71, 32.25], [-6.29, -3.16, 31.95], [-3.82, -3.12, 31.53], [-4.68, -2.4, 30.07], [-4.21, -4.87, 29.69], [-6.13, -3.3, 29.57], [-1.75, -4.83, 40.67], [-7.99, -1.74, 40.59], [-1.17, -3.22, 40.19], [-2.05, -2.49, 38.74], [-1.6, -4.96, 38.31], [-7.8, -1.91, 38.03], [-8.61, -1.24, 36.57], [-1.81, -2.69, 36.22], [-1.36, -5.15, 35.86], [-2.19, -4.47, 34.42], [-8.39, -1.42, 34.06], [-1.59, -2.87, 33.71], [-8.76, -3.21, 32.25], [-1.96, -4.66, 31.95], [-8.14, -1.62, 31.53], [-9.01, -0.91, 30.06], [-8.55, -3.38, 29.74], [-1.78, -4.8, 29.57], [-4.06, -0.83, 40.67], [-1.64, -0.74, 40.59], [-3.48, 0.79, 40.19], [-4.36, 1.51, 38.74], [-3.91, -0.96, 38.31], [-1.44, -0.91, 38.03], [-2.25, -0.24, 36.57], [-4.12, 1.31, 36.22], [-3.68, -1.15, 35.86], [-4.5, -0.47, 34.42], [-2.03, -0.42, 34.06], [-3.9, 1.13, 33.71], [-2.4, -2.21, 32.26], [-4.27, -0.66, 31.96], [-1.79, -0.62, 31.53], [-2.65, 0.09, 30.07], [-2.2, -2.39, 29.75], [-4.09, -0.8, 29.57], [-8.39, 0.68, 40.67], [-5.97, 0.76, 40.59], [-7.82, 2.29, 40.19], [-0.03, 0.01, 38.74], [-8.24, 0.55, 38.31], [-5.78, 0.59, 38.03], [-6.58, 1.26, 36.57], [-8.46, 2.81, 36.22], [-8.01, 0.35, 35.86], [-8.83, 1.03, 34.42], [-6.36, 1.08, 34.06], [-8.24, 2.63, 33.7], [-6.73, -0.71, 32.25], [-8.6, 0.84, 31.96], [-6.13, 0.88, 31.53], [-6.99, 1.6, 30.07], [-6.52, -0.87, 29.68], [-8.44, 0.71, 29.58], [-3.77, -7.33, 40.67], [-10.01, -4.24, 40.59], [-3.2, -5.72, 40.19], [-4.07, -5.0, 38.74], [-3.62, -7.46, 38.31], [-9.82, -4.41, 38.03], [-1.96, -6.75, 36.57], [-3.84, -5.19, 36.22], [-3.39, -7.65, 35.86], [-4.21, -6.97, 34.42], [-1.74, -6.93, 34.06], [-3.61, -5.38, 33.7], [-2.11, -8.71, 32.25], [-3.98, -7.16, 31.95], [-1.51, -7.12, 31.53], [-2.37, -6.41, 30.06], [-1.91, -8.88, 29.69], [-3.82, -7.3, 29.56], [-8.1, -5.83, 40.67], [-5.68, -5.74, 40.59], [-7.53, -4.22, 40.19], [-8.41, -3.49, 38.74], [-7.95, -5.96, 38.31], [-5.49, -5.91, 38.03], [-6.3, -5.25, 36.57], [-8.17, -3.69, 36.22], [-7.72, -6.15, 35.86], [-8.55, -5.47, 34.42], [-6.07, -5.43, 34.06], [-7.95, -3.87, 33.71], [-6.45, -7.21, 32.26], [-8.31, -5.66, 31.96], [-5.83, -5.62, 31.53], [-6.7, -4.91, 30.07], [-6.24, -7.38, 29.75], [-8.14, -5.8, 29.57]], "relaxed_positions_A": [[-7.06, -6.08, 7.33], [-6.89, 2.03, 9.27], [-5.27, -7.04, 9.16], [-5.19, -5.0, 10.26], [-8.68, -5.01, 10.41], [-6.91, -5.99, 11.53], [-5.24, -3.02, 11.47], [-5.2, -7.0, 13.57], [-6.93, 2.0, 13.57], [-5.2, 1.0, 15.67], [-5.2, -5.0, 15.67], [-8.67, 3.0, 16.81], [-6.93, -6.0, 16.81], [-6.93, -4.0, 17.96], [-6.93, 2.0, 17.96], [-5.2, -5.0, 20.05], [-5.2, 1.0, 20.05], [-6.96, -6.02, 22.09], [-3.43, -5.98, 22.15], [-6.94, 1.99, 23.36], [-6.92, -4.0, 23.21], [-5.25, -5.03, 24.33], [-8.61, -4.96, 24.43], [-6.85, -5.92, 26.29], [-3.6, -0.08, 7.33], [-5.16, -0.97, 9.27], [-1.8, -1.04, 9.16], [-3.46, -8.0, 10.26], [-5.22, 0.99, 10.41], [-3.45, 0.02, 11.53], [-3.51, -6.02, 11.47], [-1.73, -1.0, 13.57], [-5.2, -1.0, 13.57], [-3.47, -2.0, 15.67], [-3.47, -8.01, 15.67], [-6.93, 0.0, 16.81], [-3.47, 0.0, 16.81], [-5.2, -7.0, 17.96], [-5.2, -1.0, 17.96], [-3.47, -8.01, 20.05], [-3.47, -2.0, 20.05], [-3.5, -0.02, 22.1], [-10.36, -5.98, 22.14], [-5.21, -1.01, 23.37], [-5.19, -7.0, 23.21], [-3.51, -8.03, 24.31], [-5.14, 1.04, 24.43], [-3.31, 0.09, 26.29], [-8.8, -3.08, 7.33], [-1.69, -6.98, 9.27], [-7.0, -4.04, 9.16], [-6.93, -2.0, 10.26], [-1.75, -5.01, 10.41], [-8.65, -2.99, 11.53], [-6.97, -0.02, 11.47], [-6.93, -4.0, 13.57], [-1.73, -7.0, 13.57], [-8.67, -5.0, 15.67], [-6.93, -2.0, 15.67], [-3.47, -6.0, 16.81], [-8.67, -3.0, 16.81], [-8.67, -1.0, 17.96], [-1.73, -7.0, 17.96], [-6.93, -2.0, 20.05], [-8.67, -5.0, 20.05], [-8.69, -3.02, 22.08], [-5.16, -2.98, 22.16], [-1.75, -7.01, 23.34], [-8.66, -1.0, 23.2], [-6.99, -2.03, 24.33], [-1.66, -4.96, 24.42], [-8.59, -2.95, 26.27], [-1.86, -3.08, 7.33], [-3.43, -3.98, 9.27], [-8.73, -1.04, 9.16], [-8.66, 1.01, 10.26], [-3.48, -2.01, 10.41], [-1.71, -2.99, 11.53], [-0.04, -0.02, 11.47], [-8.67, -1.0, 13.57], [-3.47, -4.0, 13.57], [-1.73, -5.0, 15.67], [-8.67, 1.0, 15.67], [-5.2, -3.0, 16.81], [-1.73, -3.0, 16.81], [-1.73, -1.0, 17.96], [-3.47, -4.0, 17.96], [-8.67, 1.0, 20.05], [-1.73, -5.0, 20.05], [-1.76, -3.02, 22.09], [-6.89, 0.02, 22.15], [-3.48, -4.01, 23.37], [-1.73, -1.0, 23.2], [-8.72, 0.97, 24.31], [-3.39, -1.96, 24.43], [-1.56, -2.94, 26.27], [-6.06, -3.34, 40.7], [-3.63, -3.25, 40.62], [-5.48, -1.73, 40.22], [-6.36, -1.01, 38.77], [-5.9, -3.47, 38.34], [-3.44, -3.42, 38.05], [-4.25, -2.76, 36.59], [-6.12, -1.2, 36.24], [-5.67, -3.66, 35.88], [-6.5, -2.98, 34.44], [-4.04, -2.94, 34.06], [-5.91, -1.39, 33.72], [-4.42, -4.71, 32.28], [-6.3, -3.16, 31.96], [-3.82, -3.13, 31.55], [-4.7, -2.4, 30.13], [-4.23, -4.88, 29.67], [-6.14, -3.29, 29.62], [-1.72, -4.84, 40.7], [-7.97, -1.75, 40.62], [-1.15, -3.23, 40.22], [-2.03, -2.51, 38.77], [-1.57, -4.97, 38.34], [-7.77, -1.92, 38.05], [-8.58, -1.26, 36.59], [-1.79, -2.7, 36.24], [-1.34, -5.16, 35.88], [-2.16, -4.48, 34.44], [-8.37, -1.43, 34.06], [-1.58, -2.89, 33.72], [-8.76, -3.21, 32.28], [-1.97, -4.66, 31.96], [-8.15, -1.62, 31.55], [-9.02, -0.9, 30.12], [-8.57, -3.38, 29.74], [-1.8, -4.8, 29.62], [-4.04, -0.84, 40.7], [-1.61, -0.75, 40.62], [-3.46, 0.77, 40.22], [-4.34, 1.5, 38.77], [-3.88, -0.97, 38.34], [-1.42, -0.92, 38.05], [-2.23, -0.26, 36.59], [-4.1, 1.3, 36.24], [-3.65, -1.16, 35.88], [-4.48, -0.48, 34.44], [-2.02, -0.43, 34.06], [-3.89, 1.11, 33.72], [-2.4, -2.21, 32.28], [-4.28, -0.66, 31.96], [-1.79, -0.62, 31.55], [-2.67, 0.1, 30.13], [-2.21, -2.37, 29.74], [-4.12, -0.79, 29.62], [-8.37, 0.66, 40.7], [-5.94, 0.75, 40.62], [-7.79, 2.27, 40.22], [-0.0, -0.01, 38.77], [-8.22, 0.53, 38.34], [-5.75, 0.58, 38.05], [-6.56, 1.25, 36.59], [-8.43, 2.8, 36.24], [-7.98, 0.34, 35.88], [-8.81, 1.02, 34.44], [-6.35, 1.07, 34.06], [-8.22, 2.62, 33.72], [-6.73, -0.71, 32.28], [-8.61, 0.84, 31.96], [-6.13, 0.88, 31.55], [-7.01, 1.61, 30.13], [-6.54, -0.88, 29.68], [-8.46, 0.71, 29.62], [-3.75, -7.34, 40.7], [-9.99, -4.25, 40.62], [-3.17, -5.73, 40.22], [-4.05, -5.01, 38.77], [-3.59, -7.47, 38.34], [-9.79, -4.43, 38.05], [-1.94, -6.76, 36.59], [-3.81, -5.2, 36.24], [-3.36, -7.67, 35.88], [-4.19, -6.99, 34.44], [-1.73, -6.94, 34.06], [-3.6, -5.39, 33.72], [-2.11, -8.71, 32.28], [-3.99, -7.16, 31.96], [-1.51, -7.13, 31.55], [-2.38, -6.4, 30.12], [-1.92, -8.88, 29.67], [-3.83, -7.3, 29.61], [-8.08, -5.84, 40.7], [-5.66, -5.76, 40.62], [-7.5, -4.23, 40.22], [-8.38, -3.51, 38.77], [-7.93, -5.97, 38.34], [-5.46, -5.93, 38.05], [-6.27, -5.26, 36.59], [-8.14, -3.7, 36.24], [-7.69, -6.17, 35.88], [-8.52, -5.49, 34.44], [-6.06, -5.44, 34.06], [-7.93, -3.89, 33.72], [-6.44, -7.21, 32.28], [-8.32, -5.66, 31.96], [-5.84, -5.63, 31.55], [-6.71, -4.9, 30.13], [-6.26, -7.38, 29.74], [-8.16, -5.79, 29.62]], "largest_force_eV_per_A": 0.049}, "notes_on_the_results": {"warnings": ["Alone, the slab of RbDyO₂ has states deep in its gap, as a face that isn't fully reconstructed does. Its bare levels, the dipole and the work may therefore be far from a real surface's, and so may the line-up where the crystals hardly bond."]}, "run_times": ["structure search with the learned potential PET-MAD and D3 (204 atoms): 173 s on 16 vCPUs (AMD EPYC).", "r²SCAN+rVV10 potentials and edges of a bulk crystal in our DFT code (4 atoms): 6 s on 16 vCPUs (AMD EPYC).", "HSE06 band edges of a bulk crystal in our DFT code (4 atoms): 16 s on 16 vCPUs (AMD EPYC).", "r²SCAN+rVV10 relaxation of a slab in our DFT code, 2 runs (108 to 204 atoms): 52 to 412 s each on 16 vCPUs (AMD EPYC, Intel Xeon).", "r²SCAN+rVV10 single point of a slab in our DFT code, 3 runs (96 to 204 atoms): 58 to 562 s each on 16 vCPUs (Intel Xeon).", "r²SCAN+rVV10 relaxation of a slab in our DFT code (96 atoms): 188 s on 16 vCPUs (Intel Xeon)."]}